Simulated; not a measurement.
{"reaction": "Nb((CH3)3CN)(N(CH3)2)3 + OH → Nb(CH3C(CH2)(CH3)N)(N(CH3)2)3 + H2O", "what": "Abstraction in the gas: OH takes H from C.", "abbreviations": {"(CH3)3CN": "tert-butylimido, bound by N"}, "about": "One reaction of two uncharged molecules in the gas. The first is a precursor for atomic layer or chemical vapour deposition, a fragment of one or the product of its earlier exchanges, and the other a co-reactant, etchant, by-product or radical that it may meet. Such reactions run where doses overlap, and are only analogues of those on a surface. The reaction was listed by rule, so the same pair may react faster in another way, and its molecules may never have been made. Each is taken as a monomer, though some, such as BH3 and many of Al's, dimerise. Formulas show which atoms are joined, and no multiple bonds.", "method": {"program": "PySCF 2.15.1, in Gaussian basis sets with density fitting. Elements beyond Kr have scalar-relativistic core potentials, and lighter ones no relativity.", "search": "The learned potential OrbMol-v2 searched each molecule's shapes, conformers and spins. It sought the path from random guesses with the bonds half made, and by drawing the free molecules together, and followed each saddle down on both sides. Isomers of one complex are taken to interconvert freely.", "structures": "The lowest few forms of each molecule and the lowest path's saddles were relaxed in ωB97X-D3(BJ), in def2-TZVP with def2-SVP on C and H. So were that path's intermediates, and the reactants' complex and the deepest one where the potential binds them by over 34 kJ/mol, in one whole spin. That functional also gave the harmonic vibrations (by finite differences), the dipoles, the Mayer bond orders and the Hirshfeld charges, whose free atoms are spherical, spin-restricted Hartree–Fock ones.", "energies": "Single points on those structures in def2-TZVPD, with no counterpoise correction. ωB97M-V is the main method, and each molecule has the spin that is lowest in it. Open shells are unrestricted, and so is a singlet saddle, pair's complex or molecule with a partly filled d shell, where ωB97X-D3(BJ) finds that lower. Those states were tested for stability only in that functional, from which the others start. The d⁰ molecules of Cr, Ru and Os were tested too, unless a doubt says otherwise, but are taken as open shells only where all four functionals prefer that by 8 kJ/mol or more, since exact exchange favours it. Other singlet molecules are restricted and untested. r²SCAN has no exact exchange, and usually puts barriers too low. Spin–orbit coupling is left out, but for the levels of free O, OH and halogen atoms, which are from separate first-order PBE0 runs in our DFT code.", "thermal_terms": "Ideal gases at 1 bar, of rigid rotors with unscaled harmonic vibrations, each in one conformer. The entropy of modes under about 100 cm⁻¹ is damped by Grimme's formula. All the methods share these terms.", "rates": "Transition-state theory from the free reactants over each saddle, with Eckart's tunnelling. That is in series with their meeting, as hard spheres 5 Å across, and with the products' parting, by detailed balance with such a meeting (or for a single product, with its falling apart at kT/h). They're forward rates, in the limit of high pressure, with any complex in a steady state. An error of 10 kJ/mol changes one eightfold at 300 °C. The shared entropies' error can be tenfold too, and isn't in the spread."}, "known_errors": ["Against measurements on small molecules, ωB97M-V missed three of our five marks. Its reaction enthalpies are off by 7 kJ/mol on average (8%) in 27 cases with no transition metal, which passed, and by 20 (24%) in 14 with one, which missed. Its 16 rates of abstraction are off threefold on average, which passed. Its 12 other rates are off twentyfold, and their changes between like cases by 106%, which missed. The worst are its only two of transition metals: Ti(NMe2)4 with NH3 is ten million times too slow, for no known reason, and Fe(CO)4 with H2, which changes spin, 20,000 times too fast. Its 20 activation energies are off by 7 kJ/mol (42%), which missed. In that order CCSD(T), which lacks that Ti case, is off by 6%, 16%, elevenfold, eightfold and 21%. Four more cases have no calculated rate. Nearly all the rates are of silanes and germanes, and none is of Mo, W, Ru, Rh or Ir, nor of an exchange between centres, a silylation, an addition to an oxo or a transfer of O.", "In 47 random cases with a rate, most of them small, a separate search from other random starts gave one over ten times higher in 1 (2%), by 300,000 times, and over ten times lower in 2.", "DFT refines only the potential's lowest saddle for a stage, unless that fails. "], "molecules": {"Nb((CH3)3CN)(N(CH3)2)3": {"spin": "singlet", "reacting_bonds": ["C–H 1.10 Å, order 0.96"], "charges_e": ["Nb +0.78", "C -0.12"], "dipole_D": 0.88, "symmetry_number": 3}, "OH": {"spin": "doublet", "dipole_D": 1.75, "symmetry_number": 1}, "Nb(CH3C(CH2)(CH3)N)(N(CH3)2)3": {"spin": "doublet", "charges_e": ["Nb +0.78"], "dipole_D": 1.5, "symmetry_number": 1}, "H2O": {"spin": "singlet", "reacting_bonds": ["O–H 0.96 Å, order 1.00"], "dipole_D": 2.05, "symmetry_number": 2}}, "reaction_enthalpy_at_298_K_kJ_mol": {"ωB97M-V": -55.5, "PW6B95-D3(BJ)": -56.3, "PBE0-D3(BJ)": -60.7, "r²SCAN-D4": -68.7, "range": "13.2 kJ/mol, 22% of their mean size", "signs": "agree"}, "of_which_zero_point_kJ_mol": -5.9, "reaction_entropy_at_298_K_J_mol_K": 32.2, "ωB97M-V_reaction_free_energy_at_1_bar_kJ_mol": {"100 °C": -67.4, "200 °C": -70.4, "300 °C": -73.4, "400 °C": -76.5}, "paths": [{"whole_spin": "doublet", "tries": 224, "path": "The lowest found. A lower one may exist.", "stages": [{"saddle_between": "the reactants' complex and the products' complex, by descents on the potential, whose saddle is like this one", "imaginary_mode_cm-1": "1111i", "enthalpy_over_the_free_reactants_at_298_K_kJ_mol": {"ωB97M-V": -10.6, "PW6B95-D3(BJ)": -18.2, "PBE0-D3(BJ)": -26.0, "r²SCAN-D4": -39.3, "range": "28.7 kJ/mol, 122% of their mean size", "signs": "agree"}, "of_which_zero_point_kJ_mol": -4.0, "entropy_at_298_K_J_mol_K": -142.6, "parting": ["C–H 1.23 Å, order 0.67"], "forming": ["O–H 1.31 Å, order 0.39"], "charge_on_the_first_reactants_atoms_e": 0.13, "spin_on_them": 0.4, "structure_Å": "Nb 0.00 0.00 0.00; C -2.97 0.00 -2.43; H -2.30 0.63 -3.03; H -3.83 -0.30 -3.05; H -3.35 0.59 -1.58; C -2.21 -1.23 -1.91; C -1.73 -2.09 -3.09; H -2.59 -2.47 -3.68; H -1.08 -1.50 -3.75; H -1.15 -2.96 -2.72; C -3.10 -2.07 -1.00; H -3.35 -1.41 0.01; H -2.61 -2.98 -0.63; H -4.09 -2.29 -1.42; N -1.06 -0.80 -1.15; C -1.82 2.40 0.34; H -2.10 2.99 -0.55; H -2.52 1.56 0.44; H -1.96 3.06 1.23; N -0.45 1.93 0.26; C 0.51 3.01 0.19; H 0.46 3.65 1.09; H 0.33 3.66 -0.69; H 1.54 2.62 0.11; C 2.40 -0.87 -1.81; H 1.58 -1.14 -2.49; H 2.96 -1.79 -1.56; H 3.09 -0.19 -2.34; N 1.86 -0.24 -0.62; C 2.87 0.13 0.35; H 2.41 0.56 1.26; H 3.57 0.89 -0.05; H 3.46 -0.75 0.68; C -0.53 -2.40 1.90; H 0.38 -2.91 2.27; H -1.34 -2.61 2.62; H -0.80 -2.86 0.94; N -0.32 -0.97 1.74; C 0.04 -0.33 2.99; H 0.97 -0.74 3.43; H -0.76 -0.46 3.75; H 0.17 0.76 2.85; O -3.39 -0.71 1.12; H -2.43 -0.79 1.35"}], "lowest_complexes_found": [{"what": "the reactants' complex", "enthalpy_over_the_free_reactants_at_298_K_kJ_mol": {"ωB97M-V": -200.5, "PW6B95-D3(BJ)": -205.3, "PBE0-D3(BJ)": -200.8, "r²SCAN-D4": -223.4, "range": "22.9 kJ/mol, 11% of their mean size", "signs": "agree"}, "entropy_at_298_K_J_mol_K": -133.2, "parting": ["C–H 1.10 Å, order 0.96"], "forming": ["O–H 3.74 Å, order 0.00"], "other_bonds_between_the_two": ["Nb–O 1.99 Å, order 0.92"], "charge_on_the_first_reactants_atoms_e": 0.27, "spin_on_them": 1.0}]}], "rates": {"°C": [100, 200, 300, 400], "log10_rate_constant_cm3_per_molecule_and_s": {"ωB97M-V": [-12.4, -12.5, -12.6, -12.6], "PW6B95-D3(BJ)": [-11.3, -11.7, -11.9, -12.0], "PBE0-D3(BJ)": [-10.3, -10.8, -11.2, -11.4], "r²SCAN-D4": [-9.3, -9.6, -10.0, -10.4], "range": [3.1, 2.9, 2.6, 2.2]}, "ωB97M-V_log10_chance_per_collision": [-3.1, -3.3, -3.4, -3.5], "ωB97M-V_limited_at_300_°C_by": "a saddle", "ωB97M-V_tunnelling_factor_at_the_highest_saddle": [1.0, 1.0, 1.0, 1.0]}, "doubts": ["Some of these results are doubtful; see the notes after them."], "notes_on_the_results": {"doubts": ["Its highest saddle lies below the free reactants in electronic energy, where transition-state theory overstates the rate. No barrier was sought on the way into the complex before it.", "At 100 °C and 1 bar a complex's free energy in ωB97M-V is 83 kJ/mol under both the free reactants' and the products'. So once collisions have cooled it the pair can be held there, and the products may come far more slowly than this rate, which counts only free reactants."]}, "run_times": ["search over shapes, conformers and spins, with the learned potential OrbMol-v2, 2 runs (41 to 42 atoms): 151 to 233 s each on 16 vCPUs (AMD EPYC, Intel Xeon).", "ωB97X-D3(BJ) relaxations and vibrations, and single points in four functionals, in PySCF, 2 runs (41 to 42 atoms): 7,226 to 8,097 s each on 32 vCPUs (AMD EPYC).", "search over shapes, conformers and spins, with the learned potential OrbMol-v2, 2 runs (2 to 3 atoms): 9 to 13 s each on 4 vCPUs (Intel Xeon).", "ωB97X-D3(BJ) relaxations and vibrations, and single points in four functionals, in PySCF, 2 runs (2 to 3 atoms): 7 to 18 s each on 4 vCPUs (AMD EPYC).", "search for a reaction's path, with the learned potential OrbMol-v2 (44 atoms): 2,745 s on 16 vCPUs (AMD EPYC).", "ωB97X-D3(BJ) saddle search and vibrations, and single points in four functionals, in PySCF (44 atoms): 17,023 s on 32 vCPUs (AMD EPYC).", "ωB97X-D3(BJ) relaxation of a complex, its vibrations, and single points in four functionals, in PySCF (44 atoms): 10,958 s on 32 vCPUs (AMD EPYC).", "search for a reaction's path, with the learned potential OrbMol-v2 (44 atoms): 3,646 s on 32 vCPUs (AMD EPYC)."]}